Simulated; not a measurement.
{"material": "Pnma Ni₂Si(001) on F-43m LuNiSb(110)", "family": "metals on semiconductors and insulators", "design": {"substrate": "LuNiSb", "film": "Ni2Si", "fit": 1}, "method": "One abrupt interface between two stoichiometric slabs in vacuum, at 0 K, with the film strained to the substrate. Indices are on the axes of each space group's standard setting. Each crystal was relaxed beforehand in r²SCAN+rVV10 in VASP. The learned potential PET-MAD ranked its faces and endings, and with D3 chose the arrangement, and but for magnetic metals and some other magnets set the film's thinning and inner displacements and each slab's far face, which DFT holds as they are. r²SCAN+rVV10 in our DFT code (PAW, 480 eV, dipole correction) relaxed up to 6 Å on each side of the interface, and the same atoms of each slab alone, for up to three pairs of endings. The values are those of the pair with the highest work of separation less the cost of its two cuts, which is the potential's less what the bare slabs gain in DFT. Band edges are those of the unstrained bulk crystals in HSE06, plus any spin–orbit shift from r²SCAN in VASP, lined up by the atoms' potentials in each slab's middle, and followed to the interface along any field there.", "check_against_measurements": {"summary": "The barriers were compared with published measurements on 249 pairs, whatever face was measured and with a pair's two barriers related by its measured gap, and were 0.45 eV off for electrons and 0.53 for holes (root mean square), with the largest misses on wide gaps. Their differences between two substrates under one metal beat predicting none, though for electrons only narrowly without the gaps of over 5 eV, but those between two metals on one substrate didn't: they were 0.44 eV off against 0.38, though 70% of those measured at 0.2 eV or more had the right sign. The works were compared with those of 62 pairs, mostly from liquid drops on ceramics or glass and then raised by 28% (the median by which the solid metals' calculated surface energies exceed their liquids' measured surface tensions), and were 0.76 J/m² too high on average, most of all on nitrides, SiC and diamond, and their differences were worse than predicting none (1.04 against 0.54 J/m²). The dipole is unchecked. Where two metals' barriers were calculated to differ by 0.65 eV or more, the measured difference was typically a third of that, so a ranking of metals is the calculation's, and may not hold in real contacts. The 25 electron barriers that were calculated at 0.6 eV or less, with 1.5 eV or more for holes, were 0.5 eV too low on average. About a fifth of the library was added after this comparison: most of its magnets, ordered alloys and semimetals, every crystal of over 24 atoms, and those with Pr, Nd or a noble gas. Eleven electron barriers with those metals, seven of them Cr's, were then 0.77 eV off, or 0.43 without Cr on BN, which was 2.2 eV too low. Three more were stopped unfinished.", "properties": {"electron barrier": {"bar": "missed, with an error in a change of substrate of 0.63 eV, against a bar of 0.40 and 1.31 for predicting no change", "least_change_taken_as_resolved": "0.65 eV"}, "hole barrier": {"bar": "missed, with an error in a change of substrate of 0.80 eV, against a bar of 0.40 and 1.71 for predicting no change", "least_change_taken_as_resolved": "0.8 eV"}}, "failed": {"a barrier's change between two metals on one substrate": "an error of 0.44 eV, against a bar of 0.40 and 0.38 for predicting no change", "work of separation": "an error in a change of 1.04 J/m², against a bar of 0.45 and 0.54 for predicting no change"}}, "known_limit": "Against measurements of liquid metals on crystals with a gap, this method's works of separation did worse than predicting no change. They are those of ideal, clean faces, and can be many times the measured ones, above all on diamond, SiC and nitrides. Where our DFT code holds a lanthanide's 4f shell in the core, it uses pslibrary's PAW files with an added f projector. That projector was set by agreement with VASP, so a repeat in VASP isn't wholly independent.", "warnings": ["The 4f electrons of Lu are held in the core, as for a trivalent atom, by pslibrary's PAW files with an added f projector that was set by agreement with VASP.", "Nothing tests how far the two crystals would react in time, or whether this interface could be grown. Other faces, endings or oxygen contents can give very different values."], "caution": "Some of these results are doubtful; see the notes after them.", "substrate": {"formula": "LuNiSb", "space_group": "F-43m", "lattice_lengths_A": [6.199, 6.199, 6.199], "face": "(110)", "cells_in_the_ending": 1, "outer_planes_before_relaxing": "LuNiSb, LuNiSb at 2.2 Å", "on_the_relaxed_bare_face": "each element's outermost atom lies at a depth of 0.0 Å for Sb, 0.1 Å for Lu and 0.3 Å for Ni", "hse06_gap_eV": 0.34, "r2scan_rvv10_gap_without_spin_orbit_coupling_eV": 0.32, "spin_orbit_coupling_included": true, "bare_ionisation_energy_eV": 3.83, "bare_electron_affinity_eV": 3.48}, "film": {"formula": "Ni2Si", "space_group": "Pnma", "lattice_lengths_A": [4.913, 3.698, 6.996], "face": "(001)", "cells_in_the_ending": 1, "outer_planes_before_relaxing": "Ni, Si at 0.4 Å, Ni at 1.0 Å, Ni at 1.6 Å", "on_the_relaxed_bare_face": "each element's outermost atom lies at a depth of 0.0 Å for Ni and 0.2 Å for Si", "note": "The lattice lengths are the unstrained crystal's, and the bare levels the strained film's.", "bare_work_function_eV": 4.5}, "fit": "3 cells of Ni₂Si(001) on 2 of LuNiSb(110), with [1-10] along [001], in 54.3 Å² and 138 atoms; the film is strained by +3.0% and −3.2% in the plane and +0.6% along its normal", "values": {"electron_barrier_eV": 0.33, "hole_barrier_eV": 0.02, "work_of_separation_J_per_m2": 2.9, "shortest_distance_across_A": 2.32, "interface_dipole_eV": 0.69}, "standard_errors": {"work_of_separation_J_per_m2": 0.01, "electron_barrier_eV": 0.2, "hole_barrier_eV": 0.2, "interface_dipole_eV": 0.34, "shortest_distance_across_A": 0.05}, "definitions": {"electron_barrier_eV": "The substrate's conduction edge less the Fermi level.", "hole_barrier_eV": "The Fermi level less the substrate's valence edge.", "work_of_separation_J_per_m2": "The energy to part the interface into two relaxed slabs, with the film still strained.", "shortest_distance_across_A": "The shortest distance between an atom of the substrate and one of the film.", "interface_dipole_eV": "How far joining raises the film's levels against the substrate's, from where a common vacuum level puts them.", "standard_errors": "Rough allowances for tied endings, a field in a slab, charge in r²SCAN's bands or a semimetal's gap on the k-mesh. They aren't statistical, and leave out the method's own error."}, "search": ["the learned potential PET-MAD, with D3's dispersion, relaxed 48 placings of 3 pairs of endings, and has a work of separation of 3.11 J/m² for this one", "LuNiSb ends, before relaxing and in one cell of its face, in LuNiSb, LuNiSb at 2.2 Å", "Ni₂Si ends, before relaxing and in one cell of its face, in Ni, Si at 0.4 Å, Ni at 1.0 Å, Ni at 1.6 Å"], "other_endings": ["in the same DFT with Ni₂Si ending in Si, Ni at 0.4 Å, Ni at 1.2 Å, Si at 1.6 Å, which ranks 0.01 J/m² behind: electron barrier 0.28 eV, hole barrier 0.07 eV, dipole +1.25 eV and work of separation 2.93 J/m², with a bare work function of 5.01 eV for Ni₂Si and Si–Ni nearest across (its joined cell's furthest atom, of Si, moved 0.55 Å)", "in the same DFT with Ni₂Si ending in Ni, Si at 0.6 Å, Ni at 1.0 Å, Ni at 1.9 Å, which ranks 0.14 J/m² behind: electron barrier 0.23 eV, hole barrier 0.11 eV, dipole +1.11 eV and work of separation 2.72 J/m², with a bare work function of 4.83 eV for Ni₂Si and Si–Ni nearest across (its joined cell's furthest atom, of Ni, moved 0.56 Å)", "another pair of endings ties with the first, in this ranking or in the potential's alone, so its values could have come first"], "bonding": "shortest distance across 2.32 Å (Si–Ni, the film's atom first); contacts within 1.17 times their covalent radii and 0.7 Å of both atoms' shortest: Si–Ni 3.7 per nm² at 2.32–2.42 Å, Ni–Ni 5.5 per nm² at 2.42–2.90 Å, Ni–Sb 3.7 per nm² at 2.50–2.54 Å, Ni–Lu 12.9 per nm² at 2.65–3.42 Å, Si–Sb 3.7 per nm² at 2.71–2.89 Å, Si–Lu 7.4 per nm² at 2.87–3.01 Å", "structure": {"cell_A": [[0.0, 6.199, 0.0], [-8.766, 0.0, 0.0], [0.0, 0.0, 50.4]], "symbols": "Lu Ni Sb Lu Ni Sb Lu Ni Sb Lu Ni Sb Lu Ni Sb Lu Ni Sb Lu Ni Sb Lu Ni Sb Lu Ni Sb Lu Ni Sb Lu Ni Sb Lu Ni Sb Lu Ni Sb Lu Ni Sb Lu Ni Sb Lu Ni Sb Lu Ni Sb Lu Ni Sb Lu Ni Sb Lu Ni Sb Lu Ni Sb Lu Ni Sb Ni Si Ni Ni Si Ni Ni Si Ni Ni Si Ni Ni Si Ni Ni Si Ni Ni Si Ni Ni Si Ni Ni Si Ni Ni Si Ni Ni Si Ni Ni Si Ni Ni Si Ni Ni Si Ni Ni Si Ni Ni Si Ni Ni Si Ni Ni Si Ni Ni Si Ni Ni Si Ni Ni Si Ni Ni Si Ni Ni Si Ni Ni Si Ni", "substrate_atoms": 66, "positions_from_the_learned_potential_A": [[-4.38, 0.01, 6.88], [-2.19, 4.6, 7.03], [-4.38, 3.12, 6.8], [-2.19, 3.09, 9.06], [-4.38, 1.53, 9.09], [-2.19, 0.01, 9.07], [-4.38, 6.19, 11.27], [-2.19, 4.65, 11.27], [-4.38, 3.09, 11.27], [-2.19, 3.1, 13.46], [-4.38, 1.55, 13.46], [-2.19, 0.0, 13.46], [-4.38, 6.2, 15.65], [-2.19, 4.65, 15.65], [-4.38, 3.1, 15.65], [-2.19, 3.1, 17.84], [-4.38, 1.55, 17.84], [-2.19, 0.0, 17.84], [-4.38, 0.0, 20.03], [-2.19, 4.65, 20.03], [-4.38, 3.1, 20.03], [-2.19, 3.1, 22.22], [-4.38, 1.55, 22.22], [-2.19, 0.0, 22.22], [-4.38, 6.19, 24.43], [-2.19, 4.65, 24.41], [-4.38, 3.1, 24.41], [-2.17, 3.1, 26.58], [-4.37, 1.54, 26.58], [-2.17, 0.0, 26.66], [-4.38, 0.1, 28.92], [-2.13, 4.68, 28.84], [-4.44, 3.25, 28.56], [-8.77, 0.01, 6.88], [-6.57, 4.6, 7.03], [-0.0, 3.12, 6.8], [-6.57, 3.09, 9.06], [-0.0, 1.53, 9.09], [-6.57, 0.01, 9.07], [-0.0, 6.19, 11.27], [-6.57, 4.65, 11.27], [-0.0, 3.09, 11.27], [-6.57, 3.1, 13.46], [0.0, 1.55, 13.46], [-6.57, 0.0, 13.46], [0.0, 6.2, 15.65], [-6.57, 4.65, 15.65], [0.0, 3.1, 15.65], [-6.57, 3.1, 17.84], [0.0, 1.55, 17.84], [-6.57, 0.0, 17.84], [0.0, 0.0, 20.03], [-6.57, 4.65, 20.03], [0.0, 3.1, 20.03], [-6.57, 3.1, 22.22], [0.0, 1.55, 22.22], [-6.57, 0.0, 22.22], [-8.77, 0.0, 24.42], [-6.57, 4.66, 24.4], [-0.01, 3.1, 24.39], [-6.61, 3.11, 26.56], [-8.76, 1.54, 26.58], [-6.58, 0.01, 26.63], [-8.71, 0.14, 28.99], [-6.63, 4.69, 28.81], [-0.02, 3.18, 28.73], [-3.1, 1.75, 43.6], [-1.75, 3.67, 43.4], [-5.39, 1.61, 42.66], [-3.91, 3.71, 42.26], [-3.2, 1.61, 41.43], [-1.64, 3.82, 41.09], [-5.07, 2.05, 40.22], [-3.49, 4.3, 39.89], [-2.77, 2.22, 39.21], [-1.31, 4.27, 38.59], [-4.94, 2.25, 37.98], [-3.62, 4.1, 37.59], [-3.12, 1.71, 36.73], [-1.8, 3.56, 36.34], [-5.44, 1.54, 35.76], [-3.92, 3.56, 35.04], [-3.35, 1.41, 34.49], [-1.54, 3.88, 34.09], [-5.22, 1.9, 33.28], [-3.32, 4.42, 32.87], [-2.92, 2.24, 32.37], [-1.03, 4.22, 31.51], [-5.02, 2.18, 30.99], [-3.48, 4.01, 30.72], [-6.02, 3.82, 43.6], [-4.67, 5.73, 43.4], [-8.32, 3.67, 42.66], [-6.83, 5.77, 42.26], [-6.12, 3.67, 41.43], [-4.56, 5.88, 41.09], [-8.0, 4.12, 40.22], [-6.41, 0.17, 39.89], [-5.69, 4.28, 39.21], [-4.23, 0.14, 38.59], [-7.86, 4.32, 37.98], [-6.54, 6.17, 37.59], [-6.04, 3.78, 36.73], [-4.72, 5.62, 36.34], [-8.33, 3.6, 35.73], [-6.89, 5.66, 35.16], [-6.18, 3.54, 34.48], [-4.63, 5.77, 34.11], [-7.92, 4.17, 33.21], [-6.52, 0.01, 32.89], [-5.55, 4.15, 32.24], [-4.19, 0.15, 31.76], [-7.47, 4.53, 30.95], [-6.41, 0.26, 30.66], [-0.18, 5.88, 43.6], [-7.59, 1.6, 43.4], [-2.47, 5.74, 42.66], [-0.99, 1.64, 42.26], [-0.28, 5.74, 41.43], [-7.48, 1.75, 41.09], [-2.15, 6.19, 40.22], [-0.57, 2.23, 39.89], [-8.61, 0.15, 39.21], [-7.16, 2.21, 38.59], [-2.01, 0.19, 37.98], [-0.7, 2.03, 37.59], [-0.2, 5.84, 36.73], [-7.65, 1.49, 36.34], [-2.5, 5.67, 35.71], [-1.1, 1.6, 35.08], [-0.26, 5.76, 34.42], [-7.58, 1.68, 34.07], [-2.05, 0.07, 33.19], [-0.62, 2.24, 32.8], [-8.65, 0.18, 31.97], [-7.33, 2.33, 31.57], [-2.14, 6.1, 30.81], [-1.22, 1.97, 30.62]], "relaxed_positions_A": [[-4.38, 0.01, 6.88], [-2.19, 4.6, 7.03], [-4.38, 3.12, 6.8], [-2.19, 3.09, 9.06], [-4.38, 1.53, 9.09], [-2.19, 0.01, 9.07], [-4.38, 6.19, 11.27], [-2.19, 4.65, 11.27], [-4.38, 3.09, 11.27], [-2.19, 3.1, 13.46], [-4.38, 1.55, 13.46], [-2.19, 0.0, 13.46], [-4.38, 6.2, 15.65], [-2.19, 4.65, 15.65], [-4.38, 3.1, 15.65], [-2.19, 3.1, 17.84], [-4.38, 1.55, 17.84], [-2.19, 0.0, 17.84], [-4.38, 0.0, 20.03], [-2.19, 4.65, 20.03], [-4.38, 3.1, 20.03], [-2.19, 3.1, 22.22], [-4.38, 1.55, 22.22], [-2.19, 0.0, 22.22], [-4.38, 6.19, 24.43], [-2.19, 4.66, 24.42], [-4.38, 3.1, 24.4], [-2.17, 3.09, 26.58], [-4.37, 1.54, 26.57], [-2.17, -0.0, 26.66], [-4.4, 0.08, 28.91], [-2.13, 4.69, 28.84], [-4.45, 3.24, 28.55], [-8.77, 0.01, 6.88], [-6.57, 4.6, 7.03], [-0.0, 3.12, 6.8], [-6.57, 3.09, 9.06], [-0.0, 1.53, 9.09], [-6.57, 0.01, 9.07], [-0.0, 6.19, 11.27], [-6.57, 4.65, 11.27], [-0.0, 3.09, 11.27], [-6.57, 3.1, 13.46], [0.0, 1.55, 13.46], [-6.57, 0.0, 13.46], [0.0, 6.2, 15.65], [-6.57, 4.65, 15.65], [0.0, 3.1, 15.65], [-6.57, 3.1, 17.84], [0.0, 1.55, 17.84], [-6.57, 0.0, 17.84], [0.0, 0.0, 20.03], [-6.57, 4.65, 20.03], [0.0, 3.1, 20.03], [-6.57, 3.1, 22.22], [0.0, 1.55, 22.22], [-6.57, 0.0, 22.22], [-8.76, 0.0, 24.42], [-6.58, 4.66, 24.4], [-0.01, 3.1, 24.39], [-6.62, 3.1, 26.54], [-8.77, 1.55, 26.59], [-6.58, 0.02, 26.62], [-8.72, 0.12, 28.97], [-6.64, 4.7, 28.77], [-0.01, 3.16, 28.75], [-3.1, 1.75, 43.61], [-1.75, 3.66, 43.41], [-5.4, 1.6, 42.67], [-3.91, 3.7, 42.27], [-3.2, 1.61, 41.45], [-1.64, 3.81, 41.1], [-5.08, 2.05, 40.23], [-3.49, 4.3, 39.9], [-2.77, 2.22, 39.22], [-1.32, 4.27, 38.6], [-4.94, 2.25, 37.99], [-3.62, 4.1, 37.6], [-3.12, 1.71, 36.74], [-1.81, 3.56, 36.35], [-5.44, 1.53, 35.79], [-3.94, 3.57, 35.04], [-3.35, 1.41, 34.5], [-1.55, 3.86, 34.09], [-5.22, 1.9, 33.27], [-3.32, 4.42, 32.87], [-2.91, 2.25, 32.39], [-1.01, 4.23, 31.47], [-4.99, 2.18, 30.99], [-3.48, 4.0, 30.73], [-6.03, 3.82, 43.61], [-4.67, 5.73, 43.41], [-8.32, 3.67, 42.67], [-6.83, 5.77, 42.27], [-6.12, 3.67, 41.45], [-4.57, 5.88, 41.1], [-8.0, 4.12, 40.23], [-6.41, 0.16, 39.9], [-5.69, 4.28, 39.22], [-4.24, 0.14, 38.6], [-7.86, 4.32, 37.99], [-6.55, 6.16, 37.6], [-6.04, 3.78, 36.74], [-4.73, 5.62, 36.35], [-8.35, 3.6, 35.76], [-6.89, 5.64, 35.14], [-6.2, 3.51, 34.49], [-4.63, 5.77, 34.11], [-7.92, 4.18, 33.21], [-6.51, 0.03, 32.87], [-5.57, 4.15, 32.27], [-4.18, 0.14, 31.74], [-7.46, 4.53, 30.93], [-6.39, 0.27, 30.64], [-0.18, 5.88, 43.61], [-7.59, 1.6, 43.41], [-2.48, 5.74, 42.67], [-0.99, 1.64, 42.27], [-0.28, 5.74, 41.45], [-7.49, 1.75, 41.1], [-2.16, 6.19, 40.23], [-0.57, 2.23, 39.9], [-8.61, 0.15, 39.22], [-7.16, 2.21, 38.6], [-2.02, 0.19, 37.99], [-0.7, 2.03, 37.6], [-0.2, 5.84, 36.74], [-7.65, 1.49, 36.35], [-2.5, 5.67, 35.75], [-1.1, 1.58, 35.08], [-0.28, 5.73, 34.44], [-7.58, 1.66, 34.07], [-2.06, 0.07, 33.19], [-0.61, 2.25, 32.79], [-8.65, 0.19, 31.98], [-7.31, 2.32, 31.58], [-2.14, 6.1, 30.81], [-1.23, 1.97, 30.63]], "largest_force_eV_per_A": 0.017}, "notes_on_the_results": {"warnings": ["The Fermi level has reached r²SCAN's own valence band, whose carriers hold it back, so the barriers are less sure. The edges are read just behind the relaxed atoms."]}, "run_times": ["structure search with the learned potential PET-MAD and D3 (138 atoms): 386 s on 16 vCPUs (AMD EPYC).", "r²SCAN+rVV10 potentials and edges of a bulk crystal in our DFT code (3 atoms): 5 s on 16 vCPUs (AMD EPYC).", "HSE06 band edges of a bulk crystal in our DFT code (3 atoms): 75 s on 16 vCPUs (AMD EPYC).", "r²SCAN+rVV10 relaxation of a slab in our DFT code, 4 runs (66 to 138 atoms): 476 to 5,499 s each on 16 vCPUs (AMD EPYC).", "r²SCAN+rVV10 single point of a slab in our DFT code, 3 runs (138 atoms): 822 to 1,508 s each on 60 vCPUs (AMD EPYC, Intel Xeon).", "r²SCAN+rVV10 single point of a slab in our DFT code (66 atoms): 579 s on 16 vCPUs (AMD EPYC).", "r²SCAN+rVV10 relaxation of a slab in our DFT code, 3 runs (72 atoms): 92 to 154 s each on 16 vCPUs (AMD EPYC).", "r²SCAN+rVV10 single point of a slab in our DFT code, 3 runs (72 atoms): 62 to 102 s each on 16 vCPUs (AMD EPYC)."]}